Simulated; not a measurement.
{"material": "P-3m1 Ta₂C(01-11) on Fm-3m CaSe(100)", "family": "metals on semiconductors and insulators", "design": {"substrate": "CaSe", "film": "Ta2C", "fit": 1}, "method": "One abrupt interface between two stoichiometric slabs in vacuum, at 0 K, with the film strained to the substrate. Indices are on the axes of each space group's standard setting. Each crystal was relaxed beforehand in r²SCAN+rVV10 in VASP. The learned potential PET-MAD ranked its faces and endings, and with D3 chose the arrangement, and but for magnetic metals and some other magnets set the film's thinning and inner displacements and each slab's far face, which DFT holds as they are. r²SCAN+rVV10 in our DFT code (PAW, 480 eV, dipole correction) relaxed up to 6 Å on each side of the interface, and the same atoms of each slab alone, for up to three pairs of endings. The values are those of the pair with the highest work of separation less the cost of its two cuts, which is the potential's less what the bare slabs gain in DFT. Band edges are those of the unstrained bulk crystals in HSE06, plus any spin–orbit shift from r²SCAN in VASP, lined up by the atoms' potentials in each slab's middle, and followed to the interface along any field there.", "check_against_measurements": {"summary": "The barriers were compared with published measurements on 249 pairs, whatever face was measured and with a pair's two barriers related by its measured gap, and were 0.45 eV off for electrons and 0.53 for holes (root mean square), with the largest misses on wide gaps. Their differences between two substrates under one metal beat predicting none, though for electrons only narrowly without the gaps of over 5 eV, but those between two metals on one substrate didn't: they were 0.44 eV off against 0.38, though 70% of those measured at 0.2 eV or more had the right sign. The works were compared with those of 62 pairs, mostly from liquid drops on ceramics or glass and then raised by 28% (the median by which the solid metals' calculated surface energies exceed their liquids' measured surface tensions), and were 0.76 J/m² too high on average, most of all on nitrides, SiC and diamond, and their differences were worse than predicting none (1.04 against 0.54 J/m²). The dipole is unchecked. Where two metals' barriers were calculated to differ by 0.65 eV or more, the measured difference was typically a third of that, so a ranking of metals is the calculation's, and may not hold in real contacts. The 25 electron barriers that were calculated at 0.6 eV or less, with 1.5 eV or more for holes, were 0.5 eV too low on average. About a fifth of the library was added after this comparison: most of its magnets, ordered alloys and semimetals, every crystal of over 24 atoms, and those with Pr, Nd or a noble gas. Eleven electron barriers with those metals, seven of them Cr's, were then 0.77 eV off, or 0.43 without Cr on BN, which was 2.2 eV too low. Three more were stopped unfinished.", "properties": {"electron barrier": {"bar": "missed, with an error in a change of substrate of 0.63 eV, against a bar of 0.40 and 1.31 for predicting no change", "least_change_taken_as_resolved": "0.65 eV"}, "hole barrier": {"bar": "missed, with an error in a change of substrate of 0.80 eV, against a bar of 0.40 and 1.71 for predicting no change", "least_change_taken_as_resolved": "0.8 eV"}}, "failed": {"a barrier's change between two metals on one substrate": "an error of 0.44 eV, against a bar of 0.40 and 0.38 for predicting no change", "work of separation": "an error in a change of 1.04 J/m², against a bar of 0.45 and 0.54 for predicting no change"}}, "known_limit": "Against measurements of liquid metals on crystals with a gap, this method's works of separation did worse than predicting no change. They are those of ideal, clean faces, and can be many times the measured ones, above all on diamond, SiC and nitrides. Our DFT code often warns that a k-mesh, which is shifted off Γ, lacks the crystal's symmetry. For 107 bulk crystals with that warning, the HSE06 gaps were within 0.1 eV of VASP's. Its effect on the slabs is untested.", "warnings": ["Nothing tests how far the two crystals would react in time, or whether this interface could be grown. Other faces, endings or oxygen contents can give very different values."], "substrate": {"formula": "CaSe", "space_group": "Fm-3m", "lattice_lengths_A": [5.92, 5.92, 5.92], "face": "(100)", "cells_in_the_ending": 1, "outer_planes_before_relaxing": "CaSe, CaSe at 3.0 Å", "on_the_relaxed_bare_face": "each element's outermost atom lies at a depth of 0.0 Å for Se and 0.1 Å for Ca", "hse06_gap_eV": 2.85, "r2scan_rvv10_gap_without_spin_orbit_coupling_eV": 2.46, "spin_orbit_coupling_included": true, "bare_ionisation_energy_eV": 5.03, "bare_electron_affinity_eV": 2.19}, "film": {"formula": "Ta2C", "space_group": "P-3m1", "lattice_lengths_A": [3.103, 3.103, 4.935], "face": "(01-11)", "cells_in_the_ending": 1, "outer_planes_before_relaxing": "TaC, Ta at 0.4 Å, TaC at 2.5 Å, Ta at 2.7 Å", "on_the_relaxed_bare_face": "each element's outermost atom lies at a depth of 0.0 Å for C and 0.1 Å for Ta", "note": "The lattice lengths are the unstrained crystal's, and the bare levels the strained film's.", "bare_work_function_eV": 4.52}, "fit": "3 cells of Ta₂C(01-11) on 3 of CaSe(100), with [11-2-3] along [001], in 52.6 Å² and 87 atoms; the film is strained by +3.1% and −2.5% in the plane and −0.2% along its normal", "values": {"electron_barrier_eV": 0.37, "hole_barrier_eV": 2.48, "work_of_separation_J_per_m2": 1.09, "shortest_distance_across_A": 2.76, "interface_dipole_eV": 1.97}, "standard_errors": {}, "definitions": {"electron_barrier_eV": "The substrate's conduction edge less the Fermi level.", "hole_barrier_eV": "The Fermi level less the substrate's valence edge.", "work_of_separation_J_per_m2": "The energy to part the interface into two relaxed slabs, with the film still strained.", "shortest_distance_across_A": "The shortest distance between an atom of the substrate and one of the film.", "interface_dipole_eV": "How far joining raises the film's levels against the substrate's, from where a common vacuum level puts them."}, "search": ["the learned potential PET-MAD, with D3's dispersion, relaxed 32 placings, and has a work of separation of 1.25 J/m² for this one", "CaSe ends, before relaxing and in one cell of its face, in CaSe, CaSe at 3.0 Å", "Ta₂C ends, before relaxing and in one cell of its face, in TaC, Ta at 0.4 Å, TaC at 2.5 Å, Ta at 2.7 Å"], "other_endings": [], "bonding": "shortest distance across 2.76 Å (C–Ca, the film's atom first); contacts within 1.17 times their covalent radii and 0.7 Å of both atoms' shortest: C–Ca 1.9 per nm² at 2.76 Å, Ta–Se 9.5 per nm² at 2.79–3.12 Å, Ta–Ca 9.5 per nm² at 3.18–3.42 Å", "structure": {"cell_A": [[4.186, 4.186, 0.0], [-8.373, 4.186, 0.0], [0.0, 0.0, 43.2]], "symbols": "Ca Se Ca Se Ca Se Ca Se Ca Se Ca Se Ca Se Ca Se Ca Se Ca Se Ca Se Ca Se Ca Se Ca Se Ca Se Ca Se Ca Se Ca Se Ca Se Ca Se Ca Se Ta C Ta Ta C Ta Ta C Ta Ta C Ta Ta C Ta Ta C Ta Ta C Ta Ta C Ta Ta C Ta Ta C Ta Ta C Ta Ta C Ta Ta C Ta Ta C Ta Ta C Ta", "substrate_atoms": 42, "positions_from_the_learned_potential_A": [[-4.19, 4.19, 6.66], [-2.09, 6.28, 6.55], [-2.09, 6.28, 9.52], [-4.19, 4.19, 9.56], [-4.19, 4.19, 12.5], [-2.09, 6.28, 12.5], [-2.09, 6.28, 15.46], [-4.19, 4.19, 15.46], [-4.19, 4.19, 18.42], [-2.09, 6.28, 18.42], [-2.09, 6.29, 21.29], [-4.19, 4.19, 21.45], [-4.07, 4.09, 24.42], [-1.98, 6.2, 25.0], [-4.19, 8.37, 6.66], [-6.28, 6.28, 6.55], [-6.28, 6.28, 9.52], [4.18, 4.19, 9.56], [0.0, 0.0, 12.5], [2.09, 2.09, 12.5], [2.09, 2.09, 15.46], [0.0, 0.0, 15.46], [0.0, 0.0, 18.42], [2.09, 2.09, 18.42], [2.08, 2.09, 21.36], [-4.17, 8.33, 21.41], [-0.05, 0.07, 24.37], [-6.32, 6.23, 24.28], [0.0, 4.19, 6.66], [-2.09, 2.09, 6.55], [-2.09, 2.09, 9.52], [-0.0, 4.19, 9.56], [0.0, 4.19, 12.5], [-2.09, 2.09, 12.5], [-2.09, 2.09, 15.46], [0.0, 4.19, 15.46], [0.0, 4.19, 18.42], [-2.09, 2.09, 18.42], [-2.07, 2.1, 21.34], [-0.02, 4.23, 21.34], [0.08, 4.09, 24.2], [-2.06, 2.13, 24.25], [-2.65, 3.56, 36.59], [0.94, 5.7, 36.65], [0.32, 3.65, 36.35], [-3.13, 1.61, 34.33], [0.41, 3.71, 34.23], [-1.65, 4.41, 34.06], [0.6, 3.8, 32.04], [-1.44, 4.49, 31.87], [-2.09, 2.39, 31.69], [-1.24, 4.55, 29.66], [-1.9, 2.47, 29.46], [1.63, 4.56, 29.37], [-1.77, 2.48, 27.23], [1.76, 4.6, 27.11], [-0.23, 5.39, 27.11], [-4.05, 6.35, 36.59], [-4.64, 4.31, 36.65], [-1.07, 6.44, 36.35], [-4.53, 4.4, 34.33], [-0.99, 6.5, 34.23], [-3.04, 7.2, 34.06], [-0.79, 6.59, 32.04], [-2.84, 7.28, 31.87], [-3.49, 5.18, 31.69], [-2.62, 7.36, 29.67], [-3.29, 5.26, 29.51], [-3.91, 3.16, 29.35], [-3.19, 5.33, 27.39], [-3.81, 3.27, 27.06], [-5.85, 3.97, 27.09], [-1.25, 0.77, 36.59], [2.34, 2.91, 36.65], [-6.65, 5.05, 36.35], [2.45, 3.0, 34.33], [-6.57, 5.1, 34.23], [-0.25, 1.62, 34.06], [-6.38, 5.19, 32.04], [-0.05, 1.7, 31.87], [3.49, 3.78, 31.69], [0.14, 1.79, 29.67], [3.68, 3.86, 29.54], [-5.34, 5.95, 29.41], [3.77, 3.91, 27.49], [-5.18, 6.03, 27.2], [1.21, 2.53, 27.01]], "relaxed_positions_A": [[-4.19, 4.19, 6.66], [-2.09, 6.28, 6.55], [-2.09, 6.28, 9.52], [-4.19, 4.19, 9.56], [-4.19, 4.19, 12.5], [-2.09, 6.28, 12.5], [-2.09, 6.28, 15.46], [-4.19, 4.19, 15.46], [-4.19, 4.19, 18.42], [-2.09, 6.28, 18.42], [-2.09, 6.28, 21.3], [-4.18, 4.19, 21.43], [-4.06, 4.08, 24.45], [-1.98, 6.21, 25.1], [-4.19, 8.37, 6.66], [-6.28, 6.28, 6.55], [-6.28, 6.28, 9.52], [4.18, 4.19, 9.56], [0.0, 0.0, 12.5], [2.09, 2.09, 12.5], [2.09, 2.09, 15.46], [0.0, 0.0, 15.46], [0.0, 0.0, 18.42], [2.09, 2.09, 18.42], [2.11, 2.1, 21.37], [-4.13, 8.35, 21.38], [0.02, 0.13, 24.38], [-6.22, 6.31, 24.24], [0.0, 4.19, 6.66], [-2.09, 2.09, 6.55], [-2.09, 2.09, 9.52], [-0.0, 4.19, 9.56], [0.0, 4.19, 12.5], [-2.09, 2.09, 12.5], [-2.09, 2.09, 15.46], [0.0, 4.19, 15.46], [0.0, 4.19, 18.42], [-2.09, 2.09, 18.42], [-2.06, 2.1, 21.35], [-0.01, 4.23, 21.32], [0.1, 4.1, 24.22], [-2.04, 2.13, 24.19], [-2.69, 3.52, 36.64], [0.9, 5.66, 36.69], [0.28, 3.61, 36.39], [-3.17, 1.56, 34.37], [0.37, 3.66, 34.27], [-1.69, 4.37, 34.11], [0.56, 3.75, 32.09], [-1.48, 4.44, 31.91], [-2.13, 2.34, 31.74], [-1.28, 4.53, 29.72], [-1.94, 2.45, 29.52], [1.59, 4.53, 29.41], [-1.8, 2.48, 27.28], [1.74, 4.6, 27.12], [-0.24, 5.37, 27.15], [-4.09, 6.31, 36.64], [-4.68, 4.26, 36.69], [-1.11, 6.4, 36.39], [-4.57, 4.35, 34.37], [-1.03, 6.45, 34.27], [-3.08, 7.16, 34.11], [-0.83, 6.54, 32.09], [-2.88, 7.23, 31.91], [-3.53, 5.13, 31.74], [-2.66, 7.33, 29.73], [-3.34, 5.23, 29.55], [-3.97, 3.13, 29.37], [-3.23, 5.32, 27.43], [-3.82, 3.28, 27.08], [-5.88, 3.97, 27.13], [-1.29, 0.73, 36.64], [2.3, 2.87, 36.69], [-6.69, 5.0, 36.39], [2.41, 2.96, 34.37], [-6.61, 5.06, 34.27], [-0.29, 1.58, 34.11], [-6.42, 5.15, 32.09], [-0.09, 1.65, 31.91], [3.45, 3.74, 31.74], [0.1, 1.77, 29.73], [3.64, 3.84, 29.59], [-5.39, 5.92, 29.44], [3.76, 3.92, 27.5], [-5.21, 6.03, 27.22], [1.16, 2.52, 27.06]], "largest_force_eV_per_A": 0.057}, "run_times": ["structure search with the learned potential PET-MAD and D3 (87 atoms): 79 s on 16 vCPUs (AMD EPYC).", "r²SCAN+rVV10 potentials and edges of a bulk crystal in our DFT code (2 atoms): 9 s on 16 vCPUs (AMD EPYC).", "HSE06 band edges of a bulk crystal in our DFT code (2 atoms): 5 s on 16 vCPUs (AMD EPYC).", "r²SCAN+rVV10 relaxation of a slab in our DFT code, 3 runs (42 to 87 atoms): 47 to 299 s each on 16 vCPUs (Intel Xeon).", "r²SCAN+rVV10 single point of a slab in our DFT code, 3 runs (42 to 87 atoms): 51 to 356 s each on 16 vCPUs (Intel Xeon)."]}